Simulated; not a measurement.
{"property": "energy of slip along a plane", "host": "Ru", "host_structure": "hcp", "slip": "slip by 1/3[2 -1 -1 0] on (0 0 0 1)", "series": ["The slip by 1/3[2 -1 -1 0] on (0 0 0 1) in hcp crystals", "Slip in hcp Ru"], "definition": "It's the generalised stacking-fault energy: the excess over the perfect crystal, for each unit of area, as the crystal above a plane slips on that below. Its highest value is the unstable fault energy, and isn't a dislocation's Peierls barrier. On the straight path the atoms and the cell relax only along the normal. Its second half mirrors its first. On the free path they also relax sideways, at right angles to the vector. No atom relaxes along the vector, and the plane keeps its smallest cell, so a lower route may exist.", "method": "r²SCAN, with plane waves and PAW, in a leaning periodic cell of 10 atoms with no vacuum, and one slip plane in its 21 Å. The learned potential PET-MAD mapped 121 shifts, up to 0.9 Å to either side of the straight path. Its lowest route gave the free path's starts. The plane waves faded out smoothly about a cutoff of 450 eV, with Gaussian smearing of 0.2 eV, and energies are taken to zero width. It was relaxed on 17×17×2 (generalised) k-points, and its energy is on 32×32×4 (generalised). The DFT code's search for lower electronic states ran on each final structure, and included magnetic ones. PBEsol, RPBE and LDA repeated the highest points as single points on r²SCAN's structures, at 360, 360 and 360 eV. The structures were scaled by 0.996 for PBEsol, 1.011 for RPBE and 0.990 for LDA, which brings the pure host to that functional's own volume. There is no spin–orbit coupling, and no vibration or temperature. Neighbours are listed out to 3.22 Å, or to 1.22 times the nearest one's distance if that is more.", "known_errors": "The energy of slip hasn't been checked against measurements. Cells half as long again moved six curves' tops by 0.3% on average. A search on a wider grid, with about four times the points, found no lower unbroken path for any of 20 curves drawn at random.", "geometry_r2SCAN": {"vector_in_the_printed_cells_ang": [-1.352, 2.342, 0.0], "its_length_ang": 2.704, "gap_between_the_atomic_planes_ang": 2.131}, "straight_path": {"highest_energy_mJ_per_m2": {"r2SCAN": 1547, "PBEsol": 1613, "RPBE": 1398, "LDA": 1662}, "agreement": "The methods agree on the sign. They span 264, or 17% of their mean size.", "its_share_of_the_vector": 0.5, "steepest_slope_r2SCAN_GPa": 22.88, "curve_r2SCAN": {"share_of_the_vector": [0.1, 0.2, 0.3, 0.4, 0.5], "energy_mJ_per_m2": [301, 895, 1321, 1502, 1547], "restoring_stress_GPa": [19.83, 20.35, 10.6, 3.55, 0.0], "expansion_along_the_normal_ang": [0.02, 0.09, 0.16, 0.19, 0.2], "shortest_distance_across_the_plane_ang": ["Ru–Ru 2.55", "Ru–Ru 2.54", "Ru–Ru 2.54", "Ru–Ru 2.53", "Ru–Ru 2.53"]}, "at_the_highest_point_r2SCAN": {"on_the_coarser_mesh_mJ_per_m2": 1537, "nearest_inequivalent_atoms": [{"element": "Ru", "height_ang": -5.41, "neighbours_ang": "3 Ru at 2.633, 3 Ru at 2.657, 6 Ru at 2.704", "bader_charge_e": 0.0}, {"element": "Ru", "height_ang": -3.29, "neighbours_ang": "3 Ru at 2.609, 3 Ru at 2.633, 6 Ru at 2.704", "bader_charge_e": 0.02}, {"element": "Ru", "height_ang": -1.2, "neighbours_ang": "1 Ru at 2.527, 3 Ru at 2.609, 6 Ru at 2.704, 2 Ru at 3.169", "bader_charge_e": -0.02}], "cell_ang": [[2.704, 0.0, 0.0], [1.352, 2.342, 0.0], [-0.676, 1.171, 21.511]], "atoms_ang": ["Ru 1.352 0.781 1.045", "Ru 2.704 1.561 3.195", "Ru 1.352 0.781 5.316", "Ru 2.704 1.561 7.406", "Ru 0.676 1.952 9.810", "Ru 2.028 2.732 11.900", "Ru 0.676 1.952 14.020", "Ru 2.028 2.732 16.171", "Ru 0.676 1.952 18.301", "Ru 2.028 2.732 20.425"]}}, "free_path": {"highest_energy_mJ_per_m2": {"r2SCAN": 1013, "PBEsol": 1033, "RPBE": 904, "LDA": 1070}, "agreement": "The methods agree on the sign. They span 166, or 17% of their mean size.", "its_share_of_the_vector": 0.3, "curve_r2SCAN": {"share_of_the_vector": [0.1, 0.2, 0.3, 0.4, 0.5, 0.6, 0.7, 0.8, 0.9], "energy_mJ_per_m2": [296, 829, 1013, 806, 675, 806, 1013, 829, 296], "restoring_stress_GPa": [19.11, 15.84, -3.22, -8.62, 0.0, 8.62, 3.22, -15.84, -19.11], "expansion_along_the_normal_ang": [0.02, 0.08, 0.12, 0.1, 0.08, 0.1, 0.12, 0.08, 0.02], "move_to_the_side_ang": [-0.05, -0.21, -0.53, -0.73, -0.78, -0.73, -0.53, -0.21, -0.05], "shortest_distance_across_the_plane_ang": ["Ru–Ru 2.56", "Ru–Ru 2.58", "Ru–Ru 2.66", "Ru–Ru 2.64", "Ru–Ru 2.72", "Ru–Ru 2.64", "Ru–Ru 2.66", "Ru–Ru 2.58", "Ru–Ru 2.56"]}, "at_the_highest_point_r2SCAN": {"on_the_coarser_mesh_mJ_per_m2": 1005, "nearest_inequivalent_atoms": [{"element": "Ru", "height_ang": -5.38, "neighbours_ang": "3 Ru at 2.633, 3 Ru at 2.653, 6 Ru at 2.704", "bader_charge_e": 0.0}, {"element": "Ru", "height_ang": -3.26, "neighbours_ang": "2 Ru at 2.614, 4 Ru at 2.632, 6 Ru at 2.704", "bader_charge_e": 0.02}, {"element": "Ru", "height_ang": -1.15, "neighbours_ang": "2 Ru at 2.614, 1 Ru at 2.631, 1 Ru at 2.664, 1 Ru at 2.689, 6 Ru at 2.704, 1 Ru at 3.166", "bader_charge_e": -0.02}], "cell_ang": [[2.704, 0.0, 0.0], [1.352, 2.342, 0.0], [0.051, 0.966, 21.43]], "atoms_ang": ["Ru 1.363 0.787 0.988", "Ru 2.714 1.567 3.132", "Ru 1.359 0.785 5.253", "Ru 2.729 1.575 7.356", "Ru 1.401 1.746 9.660", "Ru 2.771 2.536 11.763", "Ru 1.416 1.754 13.884", "Ru 2.767 2.535 16.028", "Ru 1.414 1.753 18.160", "Ru 2.766 2.534 20.286"]}}, "perfect_crystal_r2SCAN": {"space_group": "P6_3/mmc (194)", "unstrained_cell_to_which_the_indices_refer": {"a_ang": 2.704, "b_ang": 2.704, "c_ang": 4.263, "alpha": 90.0, "beta": 90.0, "gamma": 120.0}, "bulk_modulus_at_fixed_shape_and_sites_GPa": 338, "atoms": [{"element": "Ru", "neighbours_ang": "6 Ru at 2.642, 6 Ru at 2.704", "bader_charge_e": 0.0}]}, "run_times": ["r²SCAN relaxation of the perfect crystal, in the DFT code (2 atoms): 19 s on 8 vCPUs (AMD EPYC).", "a search of paths of slip on the learned potential PET-MAD (6 atoms): 31 s on 16 vCPUs (AMD EPYC).", "r²SCAN single points of the perfect crystal, in the DFT code (10 atoms): 41 s on 8 vCPUs (AMD EPYC).", "r²SCAN relaxations and single points along a slip, in the DFT code, 3 runs (10 atoms): 258 to 3,429 s each on 16 vCPUs (AMD EPYC).", "PBEsol search for the perfect crystal's volume, in the DFT code (2 atoms): 7 s on 8 vCPUs (AMD EPYC).", "PBEsol single points on r²SCAN's structures, in the DFT code (10 atoms): 149 s on 16 vCPUs (AMD EPYC).", "RPBE search for the perfect crystal's volume, in the DFT code (2 atoms): 9 s on 8 vCPUs (AMD EPYC).", "RPBE single points on r²SCAN's structures, in the DFT code (10 atoms): 95 s on 32 vCPUs (AMD EPYC).", "LDA search for the perfect crystal's volume, in the DFT code (2 atoms): 7 s on 8 vCPUs (AMD EPYC).", "LDA single points on r²SCAN's structures, in the DFT code (10 atoms): 107 s on 32 vCPUs (AMD EPYC)."]}